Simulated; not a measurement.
{"property": "segregation of a dopant, solute or vacancy to a planar fault", "host": "Ge", "host_structure": "hexagonal-diamond", "fault": "I3 (T2) stacking fault on (0 0 0 1)", "guest": "O on a site of Ge, neutral", "series": ["Guests on sites of Ge at the I3 (T2) stacking fault on (0 0 0 1) in hexagonal-diamond Ge"], "definition": "A segregation energy is that of the cell with the guest at a site, less that with it at the reference, 11.9 Å from the fault's middle. A negative one means that the fault binds the guest. The record is for this charge alone, which needn't be the stable one.", "method": "r²SCAN in VASP 6.6.1, with plane waves and PAW, in a fixed periodic cell of 192 sites, in which the faults lie 26 Å apart and the guest 13.9 Å from its images. The learned potential PET-MAD, which knows no charge, relaxed 24 starts, with the guest or its neighbours pushed off each site. r²SCAN relaxed every atom, from each ideal site and from a form off it, and from six pushes of the guest or a neighbour, shaken and without symmetry. It took the PAW files Ge and O, and our own optimiser moved the atoms. Any Bader charges are critic2's, on VASP's grid, and any moments are within the PAW spheres. The plane waves had a cutoff of 500 eV, with Gaussian smearing of 0.01 eV, and energies are taken to zero width. The k-mesh was 2×2×1, shifted off Γ. Each final structure was run with and without spin, unless it had closed shells and a gap of over 0.4 eV, and the lower state kept. HSE06 and PBEsol repeated the main sites as single points on r²SCAN's structures, at 500 and 500 eV. The structures were scaled by 1.004 for PBEsol, which brings the pure host to that functional's own volume. HSE06 began from r²SCAN's spin, at the one k-point (¼, ¼, ¼) and with a coarser grid for the orbitals, and its energies add r²SCAN's change from those to its own mesh and grid. There is no spin–orbit coupling, and no vibration or temperature. Neighbours are listed out to 2.99 Å, or to 1.22 times the nearest one's distance if that is more. The clean fault's and the perfect crystal's values are from smaller cells, with their own meshes and cutoffs.", "known_errors": "No segregation energy has been checked against a measurement. Wider or longer cells moved ten guests' energies by 0.003 eV (3%) on average, and at most by 0.019. A search with about three times the starts, and harder shakes, changed one of 32 cases drawn at random by over 0.01 eV: an interstitial H, by 0.08. None of those guests had a lone pair. Any checks and tests that are quoted were made in another program, our DFT code, on like cells. On 33 cases in semiconductors, the two programs' segregation energies differed on average by 0.005 eV (2%) in r²SCAN and 0.004 (2%) in HSE06, and at most by 0.04 of 1.5 eV.", "segregation_energy_on_the_site_nearest_the_fault's_middle_eV": {"r2SCAN": 0.081, "HSE06": 0.075, "PBEsol": 0.084}, "lowest_site_near_the_fault": {"height_ang": -4.52, "segregation_energy_eV": {"r2SCAN": 0.057, "HSE06": 0.048, "PBEsol": 0.074}}, "sites": [{"height_ang": -1.24, "segregation_energy_eV": {"r2SCAN": 0.081, "HSE06": 0.075, "PBEsol": 0.084}, "r2SCAN": {"without_the_guest": {"stacking": "hexagonal", "neighbours_ang": "3 Ge at 2.453, 1 Ge at 2.477"}, "neighbours_ang": "2 Ge at 1.857, 1 Ge at 2.890, 1 Ge at 2.947", "move_off_the_site_ang": 0.95, "bader_charge_e": -1.2, "gap_on_a_mesh_that_misses_the_band_edges_eV": 0.15}}, {"height_ang": -2.07, "segregation_energy_eV": {"r2SCAN": 0.063, "HSE06": 0.049, "PBEsol": 0.089}, "r2SCAN": {"without_the_guest": {"stacking": "cubic", "neighbours_ang": "4 Ge at 2.453"}, "neighbours_ang": "2 Ge at 1.857, 2 Ge at 2.917", "move_off_the_site_ang": 0.94, "bader_charge_e": -1.2, "gap_on_a_mesh_that_misses_the_band_edges_eV": 0.19}}, {"height_ang": -4.52, "segregation_energy_eV": {"r2SCAN": 0.057, "HSE06": 0.048, "PBEsol": 0.074}, "r2SCAN": {"without_the_guest": {"stacking": "cubic", "neighbours_ang": "4 Ge at 2.453"}, "neighbours_ang": "2 Ge at 1.857, 1 Ge at 2.902, 1 Ge at 2.919", "move_off_the_site_ang": 0.93, "bader_charge_e": -1.2, "gap_on_a_mesh_that_misses_the_band_edges_eV": 0.22}}, {"height_ang": -5.35, "segregation_energy_eV": {"r2SCAN": 0.089}, "r2SCAN": {"without_the_guest": {"stacking": "hexagonal", "neighbours_ang": "3 Ge at 2.453, 1 Ge at 2.474"}, "neighbours_ang": "2 Ge at 1.855, 1 Ge at 2.870, 1 Ge at 2.972", "move_off_the_site_ang": 0.96, "bader_charge_e": -1.2, "gap_on_a_mesh_that_misses_the_band_edges_eV": 0.16}}, {"height_ang": -11.12, "segregation_energy_eV": {"r2SCAN": 0.003}, "r2SCAN": {"without_the_guest": {"stacking": "hexagonal", "neighbours_ang": "3 Ge at 2.454, 1 Ge at 2.472"}, "neighbours_ang": "2 Ge at 1.858, 1 Ge at 2.869, 1 Ge at 2.965", "move_off_the_site_ang": 0.93, "bader_charge_e": -1.2, "gap_on_a_mesh_that_misses_the_band_edges_eV": 0.25}}, {"height_ang": 11.95, "role": "the reference", "stands_at_eV": 0.0, "r2SCAN": {"without_the_guest": {"stacking": "hexagonal", "neighbours_ang": "3 Ge at 2.454, 1 Ge at 2.472"}, "neighbours_ang": "2 Ge at 1.858, 1 Ge at 2.895, 1 Ge at 2.940", "move_off_the_site_ang": 0.92, "bader_charge_e": -1.2, "gap_on_a_mesh_that_misses_the_band_edges_eV": 0.25}}], "change_in_the_fault's_energy_for_each_percent_of_those_sites_mJ_per_m2": {"about": "It's an estimate for dilute guests spread at random, with no segregation. One part sums the energies on the 8 atomic planes of Ge nearest the fault, and is uncertain by about 0.5, from the reference alone. The other is from the fault's own stress, as each per cent changes the lattice by −0.184%, taken as alike along all axes.", "r2SCAN": 8.4, "its_parts": {"from_the_sites": 6.7}}, "relaxation_volume_at_the_reference_from_the_cell's_pressure_r2SCAN_ang3": -12.6, "clean_fault_r2SCAN": {"energy_mJ_per_m2": -93.2, "expansion_along_the_normal_ang": -0.052, "volume_for_each_site_ang3": 22.84}, "perfect_crystal_r2SCAN": {"space_group": "P6_3/mmc (194)", "unstrained_cell_to_which_the_indices_refer": {"a_ang": 4.0, "b_ang": 4.0, "c_ang": 6.608, "alpha": 90.0, "beta": 90.0, "gamma": 120.0}, "bulk_modulus_at_fixed_shape_and_sites_GPa": 74, "unstrained_gap_on_its_own_denser_mesh_eV": 0.1}, "structures_r2SCAN": {"about": "The atoms are those nearest the guest, in Å from it, with z along the fault's normal.", "cell_ang": [[11.999, -6.927, 0.0], [0.0, 13.855, 0.0], [0.0, 0.0, 26.379]], "at_a_height_of_-1.24_ang": ["O 0.000 0.000 0.000", "Ge -0.041 -0.486 1.790", "Ge -0.043 1.502 -1.091", "Ge 1.616 -1.943 -1.402", "Ge -1.715 -1.944 -1.401", "Ge -0.046 1.710 2.805", "Ge 1.999 2.720 -0.514", "Ge -2.094 2.706 -0.509", "Ge 1.909 -1.833 2.627", "Ge -2.000 -1.832 2.620", "Ge 3.765 -0.819 -0.603", "Ge -0.048 1.394 -3.655", "Ge 1.988 2.780 1.950", "Ge -2.083 2.778 1.953", "Ge -3.866 -0.820 -0.604", "Ge 3.947 -0.725 1.866", "Ge 3.942 1.505 -1.385", "Ge -4.042 -0.725 1.865", "Ge -4.042 1.502 -1.386"], "at_the_reference": ["O 0.000 0.000 0.000", "Ge 0.388 -0.260 1.797", "Ge -1.323 0.727 -1.087", "Ge 2.488 0.490 -1.397", "Ge 0.784 -2.463 -1.400", "Ge -1.520 0.835 2.809", "Ge -1.363 3.106 -0.506", "Ge -3.402 -0.437 -0.507", "Ge 2.528 0.756 2.632", "Ge 0.572 -2.629 2.628", "Ge 2.585 2.895 -0.588", "Ge -1.242 0.676 -3.674", "Ge -1.427 3.132 1.951", "Ge -3.462 -0.394 1.951", "Ge -1.250 -3.752 -0.591", "Ge 2.588 3.079 1.875", "Ge 0.658 4.197 -1.378", "Ge -1.408 -3.844 1.873", "Ge -3.342 -2.732 -1.378"]}, "run_times": ["r²SCAN relaxation of the perfect crystal, in VASP (4 atoms): 275 s on 16 vCPUs (AMD EPYC).", "r²SCAN relaxation of a fault, with single points of it and of the perfect crystal, in VASP (16 atoms): 257 s on 32 vCPUs (AMD EPYC).", "a search of a guest's sites and forms on the learned potential PET-MAD (192 atoms): 109 s on 16 vCPUs (AMD EPYC).", "r²SCAN runs of the wide cell without a guest, in VASP, 2 runs (192 atoms): 961 to 2,757 s each on 32 vCPUs (AMD EPYC).", "r²SCAN relaxation and single point of a guest at one site, in VASP, 48 runs (192 atoms): 8,795 to 38,720 s each on 32 vCPUs (AMD EPYC, Intel Xeon).", "HSE06 single points on r²SCAN's structures, in VASP, 4 runs (192 atoms): 3,321 to 3,645 s each on 32 vCPUs (AMD EPYC, Intel Xeon).", "PBEsol search for the perfect crystal's volume, in VASP (4 atoms): 21 s on 16 vCPUs (AMD EPYC).", "PBEsol single points on r²SCAN's structures, in VASP, 4 runs (192 atoms): 1,810 to 2,842 s each on 32 vCPUs (AMD EPYC, Intel Xeon)."]}